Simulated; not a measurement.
{"formula": "Ni15GeSi4", "space_group": "P4/mmm", "property": "Bader charges", "method": {"name": "r²SCAN, with Bader's analysis of the density", "program": "our DFT code", "known_error": "In our tests on over 100 crystals, our DFT code's and VASP's mean charges of an element differed by 0.01 e in the median, and by about 0.3 e at most, in perchlorates, where our DFT code's match a calculation with all the electrons."}, "notes": ["Sites are numbered by element in the order of the structure's list, and are given only where an element's atoms differ by 0.05 e or more.", "A Bader charge is not an oxidation state: in a salt it's usually smaller, and in an alloy it also counts how the atoms share the space.", "Our own script averages the atoms' charges, and gives any maximum of the density on a bond between two like atoms of a non-metal or metalloid to those atoms.", "Electrons between the atoms, as in an electride, count as an atom's unless the density has a maximum there."], "caution": "The crystal's structure or ground state is in some doubt; see the notes after the results.", "values": {"mean_charges_e": {"Ni": -0.14, "Ge": 0.23, "Si": 0.46}, "charges_of_unlike_sites_e": {"Ni1": -0.1, "Ni2": -0.16, "Ni3": -0.14, "Ni4": -0.14, "Ni5": -0.12, "Ni6": -0.16}, "mean_basin_volumes_Å3": {"Ni": 10.4, "Ge": 12.2, "Si": 10.7}}, "structure": {"cell": {"a": 3.479, "c": 17.392}, "sites": [["Ni", "1a", 0, 0, 0], ["Ni", "2e", 0, 0.5, 0.5], ["Ni", "2g", 0, 0, 0.2026], ["Ni", "2g", 0, 0, 0.4008], ["Ni", "4i", 0, 0.5, 0.1039], ["Ni", "4i", 0, 0.5, 0.3017], ["Ge", "1c", 0.5, 0.5, 0], ["Si", "2h", 0.5, 0.5, 0.2023], ["Si", "2h", 0.5, 0.5, 0.4008]], "relaxed_in": "r²SCAN", "starting_structure": "a guess, made by putting other elements into another crystal's structure, and relaxing or resizing it with learned potentials"}, "ground_state": {"method": "r²SCAN", "program": "our DFT code", "energy_above_hull_meV_per_atom": 1, "magnetic_order": "ferromagnetic", "kind_of_order_is_decided_in_this_method": false}, "notes_on_the_results": {"notes": ["The remaining notes are on the crystal's structure and ground state.", "The magnetic order is undecided, since the lowest states are too close to rank with confidence. DFT often gives a metal weak moments that the real one lacks, so this one's may not be real."]}, "run_times": {"this_property": ["Our DFT code, r²SCAN single point with Bader charges (20 atoms, 1,024 k-points, spin-polarised): 5.6 min on 16 vCPUs (AMD EPYC)."]}}